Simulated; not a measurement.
{"property": "energy of slip along a plane", "host": "TaAl3", "host_structure": "D0₂₂", "slip": "slip by [1 0 0] on (0 1 0)", "series": ["The slip by [1 0 0] on (0 1 0) in D0₂₂ crystals", "Slip in D0₂₂ TaAl3"], "definition": "It's the generalised stacking-fault energy: the excess over the perfect crystal, for each unit of area, as the crystal above a plane slips on that below. Its highest value is the unstable fault energy, and isn't a dislocation's Peierls barrier. On the straight path the atoms and the cell relax only along the normal. Its second half mirrors its first. On the free path they also relax sideways, at right angles to the vector. No atom relaxes along the vector, and the plane keeps its smallest cell, so a lower route may exist. This slip was chosen for its wide gap and short vector, and needn't be one that the crystal uses. Where the plane has unlike gaps between its layers of atoms, the curve is for one of them, which the structure shows.", "method": "r²SCAN, with plane waves and PAW, in a leaning periodic cell of 44 atoms with no vacuum, and one slip plane in its 21 Å. The learned potential PET-MAD mapped 143 shifts, up to 1.3 Å to either side of the straight path. Its lowest route gave the free path's starts. The plane waves faded out smoothly about a cutoff of 330 eV, with Gaussian smearing of 0.2 eV, and energies are taken to zero width. It was relaxed on 9×4×2 (generalised) k-points, and its energy is on 15×7×2 (generalised). The DFT code's search for lower electronic states ran on each final structure, on the coarser mesh, and included magnetic ones. PBEsol, RPBE and LDA repeated the highest points as single points on r²SCAN's structures, at 300, 300 and 300 eV. The structures were scaled by 0.999 for PBEsol, 1.013 for RPBE and 0.990 for LDA, which brings the pure host to that functional's own volume. There is no spin–orbit coupling, and no vibration or temperature. Neighbours are listed out to 3.31 Å, or to 1.22 times the nearest one's distance if that is more.", "known_errors": "The energy of slip hasn't been checked against measurements. Cells half as long again moved six curves' tops by 0.3% on average. A search on a wider grid, with about four times the points, found no lower unbroken path for any of 20 curves drawn at random.", "geometry_r2SCAN": {"vector_in_the_printed_cells_ang": [-3.835, 0.0, 0.0], "its_length_ang": 3.835, "gap_between_the_atomic_planes_ang": 1.918}, "straight_path": {"highest_energy_mJ_per_m2": {"r2SCAN": 2354, "PBEsol": 2191, "RPBE": 1947, "LDA": 2256}, "agreement": "The methods agree on the sign. They span 407, or 19% of their mean size.", "its_share_of_the_vector": 0.5, "steepest_slope_r2SCAN_GPa": 27.35, "curve_r2SCAN": {"share_of_the_vector": [0.071, 0.143, 0.214, 0.286, 0.357, 0.429, 0.5], "energy_mJ_per_m2": [274, 924, 1643, 2125, 2287, 2340, 2354], "restoring_stress_GPa": [18.66, 26.53, 23.05, 10.22, 3.34, 1.12, 0.0], "expansion_along_the_normal_ang": [0.05, 0.17, 0.34, 0.56, 0.71, 0.78, 0.8], "shortest_distance_across_the_plane_ang": ["Al–Ta 2.57", "Ta–Al 2.53", "Al–Al 2.55", "Al–Al 2.61", "Al–Al 2.67", "Al–Al 2.69", "Al–Al 2.70"]}, "at_the_highest_point_r2SCAN": {"on_the_coarser_mesh_mJ_per_m2": 2366, "nearest_inequivalent_atoms": [{"element": "Al", "height_ang": -1.36, "neighbours_ang": "1 Ta at 2.721, 2 Ta at 2.762, 2 Al at 2.841, 4 Al at 2.863", "bader_charge_e": 0.58}, {"element": "Al", "height_ang": -1.36, "neighbours_ang": "2 Al at 2.690, 1 Al at 2.700, 3 Al at 2.862, 2 Ta at 2.863, 1 Ta at 2.911", "bader_charge_e": 0.18}, {"element": "Al", "height_ang": 1.34, "neighbours_ang": "1 Ta at 2.721, 2 Ta at 2.762, 2 Al at 2.841, 4 Al at 2.863", "bader_charge_e": 0.58}, {"element": "Al", "height_ang": 1.34, "neighbours_ang": "2 Al at 2.690, 1 Al at 2.700, 3 Al at 2.862, 2 Ta at 2.863, 1 Ta at 2.911", "bader_charge_e": 0.18}, {"element": "Ta", "height_ang": 1.36, "neighbours_ang": "2 Al at 2.696, 1 Al at 2.721, 2 Al at 2.829, 4 Al at 2.863", "bader_charge_e": -0.86}, {"element": "Al", "height_ang": 3.23, "neighbours_ang": "2 Al at 2.690, 2 Al at 2.728, 1 Ta at 2.829, 1 Al at 2.841, 2 Al at 2.863, 2 Ta at 2.865, 1 Al at 2.893, 1 Ta at 2.904", "bader_charge_e": 0.42}], "cell_ang": [[3.835, 0.0, 0.0], [0.0, 8.505, 0.0], [0.0, -4.252, 21.891]], "atoms_ang": ["Ta 1.918 4.252 0.836", "Al 1.918 0.000 0.840", "Al 0.000 2.126 0.844", "Al 0.000 6.378 0.844", "Ta 0.000 0.000 2.749", "Al 0.000 4.252 2.758", "Al 1.918 6.378 2.767", "Al 1.918 2.126 2.767", "Ta 1.918 4.252 4.654", "Al 1.918 0.000 4.669", "Al 0.000 2.126 4.690", "Al 0.000 6.378 4.690", "Ta 0.000 0.000 6.529", "Al 0.000 4.252 6.603", "Al 1.918 6.378 6.631", "Al 1.918 2.126 6.631", "Ta 1.918 4.252 8.498", "Al 1.918 0.000 8.516", "Al 0.000 2.126 8.517", "Al 0.000 6.378 8.517", "Ta 1.918 0.000 11.236", "Al 1.918 4.252 11.218", "Al 0.000 -2.126 11.217", "Al 0.000 2.126 11.217", "Ta 0.000 4.252 13.206", "Al 0.000 0.000 13.131", "Al 1.918 2.126 13.103", "Al 1.918 -2.126 13.103", "Ta 1.918 0.000 15.081", "Al 1.918 4.252 15.065", "Al 0.000 -2.126 15.044", "Al 0.000 2.126 15.044", "Ta 0.000 4.252 16.985", "Al 0.000 0.000 16.976", "Al 1.918 2.126 16.967", "Al 1.918 -2.126 16.967", "Ta 1.918 0.000 18.898", "Al 1.918 4.252 18.894", "Al 0.000 -2.126 18.890", "Al 0.000 2.126 18.890", "Ta 0.000 4.252 20.813", "Al 0.000 0.000 20.813", "Al 1.918 2.126 20.813", "Al 1.918 -2.126 20.813"]}}, "free_path": "It leapt 2.7 Å sideways between two points, past a ridge that wasn't calculated, so it gives no barrier.", "perfect_crystal_r2SCAN": {"space_group": "I4/mmm (139)", "unstrained_cell_to_which_the_indices_refer": {"a_ang": 3.835, "b_ang": 3.835, "c_ang": 8.505, "alpha": 90.0, "beta": 90.0, "gamma": 90.0}, "bulk_modulus_at_fixed_shape_and_sites_GPa": 142, "atoms": [{"element": "Ta", "neighbours_ang": "4 Al at 2.712, 8 Al at 2.863", "bader_charge_e": -1.31}, {"element": "Al", "neighbours_ang": "4 Ta at 2.712, 8 Al at 2.863", "bader_charge_e": 0.51}]}, "run_times": ["r²SCAN relaxation of the perfect crystal, in the DFT code (4 atoms): 45 s on 8 vCPUs (AMD EPYC).", "a search of paths of slip on the learned potential PET-MAD (28 atoms): 49 s on 16 vCPUs (AMD EPYC).", "r²SCAN single points of the perfect crystal, in the DFT code (44 atoms): 211 s on 8 vCPUs (AMD EPYC).", "r²SCAN relaxations and single points along a slip, in the DFT code, 21 runs (44 atoms): 123 to 567 s each on 16 vCPUs (AMD EPYC).", "PBEsol search for the perfect crystal's volume, in the DFT code (4 atoms): 10 s on 8 vCPUs (AMD EPYC).", "PBEsol single points on r²SCAN's structures, in the DFT code (44 atoms): 138 s on 16 vCPUs (AMD EPYC).", "RPBE search for the perfect crystal's volume, in the DFT code (4 atoms): 18 s on 8 vCPUs (AMD EPYC).", "RPBE single points on r²SCAN's structures, in the DFT code (44 atoms): 253 s on 16 vCPUs (AMD EPYC).", "LDA search for the perfect crystal's volume, in the DFT code (4 atoms): 13 s on 8 vCPUs (AMD EPYC).", "LDA single points on r²SCAN's structures, in the DFT code (44 atoms): 141 s on 16 vCPUs (AMD EPYC)."]}